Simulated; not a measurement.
{"property": "segregation of a dopant, solute or vacancy to a planar fault", "host": "Ge", "host_structure": "diamond-cubic", "fault": "intrinsic stacking fault on (1 1 1)", "guest": "interstitial He, neutral", "series": ["Interstitials at the intrinsic stacking fault on (1 1 1) in diamond-cubic Ge"], "definition": "A segregation energy is that of the cell with the guest at a site, less that with it at the reference, 11.9 Å from the fault's middle. A negative one means that the fault binds the guest. The record is for this charge alone, which needn't be the stable one.", "method": "r²SCAN in VASP 6.6.1, with plane waves and PAW, in a fixed periodic cell of 192 sites, in which the faults lie 26 Å apart and the guest 13.9 Å from its images. The learned potential PET-MAD, which knows no charge, relaxed 16 starts, in the empty spheres and bonds near the fault and far from it. r²SCAN relaxed every atom from 7 starts, among them the potential's lowest forms, shaken and without symmetry. It took the PAW files Ge and He, and our own optimiser moved the atoms. Any Bader charges are critic2's, on VASP's grid, and any moments are within the PAW spheres. The plane waves had a cutoff of 520 eV, with Gaussian smearing of 0.01 eV, and energies are taken to zero width. The k-mesh was 2×2×1, shifted off Γ. Each final structure was run with and without spin, unless it had closed shells and a gap of over 0.4 eV, and the lower state kept. HSE06 and PBEsol repeated the main sites as single points on r²SCAN's structures, at 520 and 520 eV. The structures were scaled by 1.004 for PBEsol, which brings the pure host to that functional's own volume. HSE06 began from r²SCAN's spin, at the one k-point (¼, ¼, ¼) and with a coarser grid for the orbitals, and its energies add r²SCAN's change from those to its own mesh and grid. There is no spin–orbit coupling, and no vibration or temperature. Neighbours are listed out to 3.00 Å, or to 1.22 times the nearest one's distance if that is more. The clean fault's and the perfect crystal's values are from smaller cells, with their own meshes and cutoffs.", "known_errors": "No segregation energy has been checked against a measurement. Wider or longer cells moved ten guests' energies by 0.003 eV (3%) on average, and at most by 0.019. A search with about three times the starts, and harder shakes, changed one of 32 cases drawn at random by over 0.01 eV: an interstitial H, by 0.08. None of those guests had a lone pair. Any checks and tests that are quoted were made in another program, our DFT code, on like cells. On 33 cases in semiconductors, the two programs' segregation energies differed on average by 0.005 eV (2%) in r²SCAN and 0.004 (2%) in HSE06, and at most by 0.04 of 1.5 eV.", "segregation_energy_on_the_lowest_site_found_in_the_fault's_own_layers_eV": {"r2SCAN": -0.278, "HSE06": -0.271, "PBEsol": -0.239}, "agreement": "The methods agree on the sign. They span 0.039, or 15% of their mean size.", "sites": [{"height_ang": 1.66, "segregation_energy_eV": {"r2SCAN": -0.278, "HSE06": -0.271, "PBEsol": -0.239}, "r2SCAN": {"neighbours_ang": "3 Ge at 2.662, 2 Ge at 2.667, 1 Ge at 2.674, 3 Ge at 3.092, 1 Ge at 3.100, 2 Ge at 3.106", "bader_charge_e": -0.1, "gap_on_a_mesh_that_misses_the_band_edges_eV": 0.87}}, {"height_ang": -4.54, "segregation_energy_eV": {"r2SCAN": 0.007}, "r2SCAN": {"neighbours_ang": "3 Ge at 2.507, 1 Ge at 2.509, 3 Ge at 2.846, 3 Ge at 2.851", "bader_charge_e": -0.1, "gap_on_a_mesh_that_misses_the_band_edges_eV": 0.86}}, {"height_ang": -11.09, "segregation_energy_eV": {"r2SCAN": 0.001}, "r2SCAN": {"neighbours_ang": "4 Ge at 2.508, 5 Ge at 2.848, 1 Ge at 2.852", "bader_charge_e": -0.1, "gap_on_a_mesh_that_misses_the_band_edges_eV": 0.87}}, {"height_ang": -11.91, "role": "the reference", "stands_at_eV": 0.0, "r2SCAN": {"neighbours_ang": "3 Ge at 2.507, 1 Ge at 2.510, 4 Ge at 2.848, 2 Ge at 2.851", "bader_charge_e": -0.1, "gap_on_a_mesh_that_misses_the_band_edges_eV": 0.86}}], "relaxation_volume_at_the_reference_from_the_cell's_pressure_r2SCAN_ang3": 4.2, "clean_fault_r2SCAN": {"energy_mJ_per_m2": 77.3, "expansion_along_the_normal_ang": 0.038, "volume_for_each_site_ang3": 22.94}, "perfect_crystal_r2SCAN": {"space_group": "Fd-3m (227)", "unstrained_cell_to_which_the_indices_refer": {"a_ang": 5.68, "b_ang": 5.68, "c_ang": 5.68, "alpha": 90.0, "beta": 90.0, "gamma": 90.0}, "bulk_modulus_at_fixed_shape_and_sites_GPa": 73, "unstrained_gap_on_its_own_denser_mesh_eV": 0.37}, "structures_r2SCAN": {"about": "The atoms are those nearest the guest, in Å from it, with z along the fault's normal.", "cell_ang": [[12.049, -6.957, 0.0], [0.0, 13.913, 0.0], [0.0, 0.0, 26.272]], "at_a_height_of_1.66_ang": ["He 0.000 0.000 0.000", "Ge 2.039 -1.180 1.239", "Ge -0.003 2.356 1.238", "Ge -2.044 -1.180 1.237", "Ge 2.038 -1.181 -1.251", "Ge -0.004 2.356 -1.251", "Ge -2.046 -1.181 -1.253", "Ge 2.005 1.158 2.047", "Ge -2.010 1.158 2.046", "Ge -0.003 -2.319 2.046", "Ge 2.004 1.158 -2.062", "Ge -0.003 -2.319 -2.065", "Ge -2.010 1.158 -2.065"], "at_the_reference": ["He 0.000 0.000 0.000", "Ge -2.046 1.179 -0.836", "Ge 0.001 -0.003 2.508", "Ge 0.002 -2.366 -0.835", "Ge 2.051 1.180 -0.836", "Ge 0.002 2.322 -1.644", "Ge -2.014 1.160 1.646", "Ge 2.015 1.160 1.645", "Ge -2.013 -1.166 -1.645", "Ge 2.016 -1.165 -1.644", "Ge 0.001 -2.329 1.646"]}, "run_times": ["r²SCAN relaxation of the perfect crystal, in VASP (2 atoms): 169 s on 16 vCPUs (AMD EPYC).", "r²SCAN relaxation of a fault, with single points of it and of the perfect crystal, in VASP (16 atoms): 243 s on 32 vCPUs (AMD EPYC).", "a search of a guest's sites and forms on the learned potential PET-MAD (192 atoms): 98 s on 16 vCPUs (Intel Xeon).", "r²SCAN runs of the wide cell without a guest, in VASP, 2 runs (192 atoms): 1,209 to 1,916 s each on 32 vCPUs (AMD EPYC, Intel Xeon).", "r²SCAN relaxation and single point of a guest at one site, in VASP, 7 runs (193 atoms): 2,794 to 8,402 s each on 32 vCPUs (AMD EPYC).", "HSE06 single points on r²SCAN's structures, in VASP, 2 runs (193 atoms): 3,463 to 4,680 s each on 32 vCPUs (AMD EPYC, Intel Xeon).", "PBEsol search for the perfect crystal's volume, in VASP (2 atoms): 15 s on 16 vCPUs (AMD EPYC).", "PBEsol single points on r²SCAN's structures, in VASP, 2 runs (193 atoms): 427 to 875 s each on 32 vCPUs (AMD EPYC)."]}